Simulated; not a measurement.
{"title": "Ar dissolved in Ni, between its sites and at its vacancies", "series": ["Ar in elemental metals, at vacancies", "Ar in elemental metals, between the sites", "Light impurities in Ni, at vacancies", "Light impurities in Ni, between the sites"], "method": "Plane-wave PAW DFT in VASP 6.6.1, in a neutral periodic cell of the ideal crystal, of fixed size, with no spin–orbit coupling. The crystal is treated as wholly ferromagnetic, even above its Curie point, and RPBE leads since r²SCAN overstates such metals' magnetism. No other magnetic order was tried. The learned potentials PET-OMat-S 1.0 and PET-MAD-S 1.6 proposed structures and shaped the optimiser's steps, and give none of the values. RPBE relaxed them with quicker settings: a coarse 2×2×2 k-mesh, a smearing of 0.2 eV, a cutoff of 400 eV, and softer PAW datasets, some with fewer semicore shells. Those also gave the guest's force constants, by central differences with the host held still. Its final energies are single points at 500 eV, with the recommended or harder datasets, on a 6×6×6 mesh in the coarse mesh's density (Harris's energy), extrapolated from a smearing of 0.1 eV to none. For those each structure was given any symmetry that it had within 0.1 Å, and stretched to those datasets' lattice, which was relaxed at 800 eV. r²SCAN and PBEsol gave single points at those structures on the coarse mesh, stretched to each one's own lattice, and take RPBE's correction for the mesh and its force constants. Each relaxed its own gases and elements.", "search": "Each potential relaxed the guest from starts all over the crystal and within 2.8 Å of each vacancy, and shook the lowest forms. RPBE screened the unlike low ones by single points, and relaxed the likeliest. A lower form can be missed, and the guest meets no other defect or guest. Twenty random cases were searched again, harder and from another seed but with the same potentials. They gave no lower interstitial, and one trap that was 0.04 eV lower. ", "definitions": "A solution energy is that of putting one guest atom in the crystal, in the lowest form found, and is positive where that costs energy. It's static unless it has the zero-point energies, of the guest and the gas alone. At a vacancy the guest may take the empty site or lie beside it, and the removed atom joins the host. A binding energy is that gained when an interstitial guest meets a vacancy that is already there. A solubility is the guests per host atom in equilibrium with 1 bar of each named gas, for an ideal gas and guests that don't meet. Above about −2 it only says how far the guest's activity must fall for the solution to be dilute, and any compound that the guest forms with the host would cap it. Values at a temperature count the guest's own harmonic vibrations and its equivalent places, but not the host's vibrations, expansion, melting or changes of phase, which can be worth a decade or two. A relaxation volume is the defect's swelling of the crystal at a fixed shape: the rise in the cell's pressure times its volume, over the bulk modulus for an even scaling of the perfect crystal. A free crystal's can differ much where the crystal is anisotropic or its atoms shift under pressure, and a small one even in sign. The strain energy is roughly what the even swelling would release, and hasn't been taken off.", "known_errors": "We found no sound measurement for this sort of guest and host, so these values are unchecked. In tests, a still finer mesh moved solution and binding energies by up to 0.07 eV (6%) in eight cases, harder datasets at 600 eV by up to 0.04 eV (1%) in six, and a self-consistent density moved five solution energies by up to 0.03 eV (1%). Seventeen metals' vacancies were within 3% of a second program's. The fine mesh's own correction can be 0.6 eV (20 to 60%), so the other methods, which borrow it, aren't wholly independent. The cell's size wasn't tested. Relaxation volumes come from the coarse mesh, and were up to 12% off for five interstitials, and probably about 20% for copper's vacancy, though one doubtful test gave 50%.", "doubts": ["Some of these results are doubtful; see the notes after them."], "host": {"name": "Ni", "structure": "face-centred cubic", "space_group": "Fm-3m (225)", "RPBE lattice constants, Å": [3.554, 3.554, 3.554], "RPBE bulk modulus, under a uniform stretch with no relaxation, GPa": 175, "supercell": "108 sites, about 10 Å or more from their images", "moment, μB per atom": {"RPBE": 0.66, "r²SCAN": 0.73, "PBEsol": 0.61}}, "forms": {"as an interstitial": {"solution energy, eV": {"from Ar gas": {"static": {"RPBE": 10.92, "r²SCAN": 11.36, "PBEsol": 10.95}, "with zero-point energies": {"RPBE": 10.96, "r²SCAN": 11.42, "PBEsol": 11.01}}}, "agreement": "RPBE, r²SCAN and PBEsol put the static solution energy from Ar gas from 10.92 to 11.36 eV, a spread of 4% of RPBE's value.", "log₁₀ of the solubility in this form": {"under Ar": {"100 °C": {"RPBE": -153.1, "r²SCAN": -160.8, "PBEsol": -155.2}, "400 °C": {"RPBE": -87.2, "r²SCAN": -92.2, "PBEsol": -89.1}, "800 °C": {"RPBE": -56.7, "r²SCAN": -60.2, "PBEsol": -58.2}}}, "RPBE's lowest form": {"form": "The guest is on a site of Ni, 0.03 Å from its centre. Site with no atom of its own within 0.7 Å: Ni (2.5 Å from the guest). An atom of Ni (2.8 Å from the guest) lies off the sites, or shares one. An atom of Ni (2.8 Å from the guest) lies off the sites, or shares one.", "guest's nearest atoms' distances, Å": {"Ni": [2.61, 2.64, 2.64, 2.64, 2.64, 2.65, 2.65, 2.74, 2.74, 2.74, 2.74, 2.79, 2.79]}, "guest's Bader charge, e": -0.14, "guest's Bader volume, Å³": 14.1, "guest's moment, μB": 0.0, "change in the cell's moment, μB": -0.8, "quanta of the guest's vibrations, meV": [20, 21, 21], "relaxation volume, Å³": 33.6, "strain energy of the fixed cell, eV": 0.51, "atoms around the guest (x y z from it, Å)": "Ni -1.84 0.00 -1.84; Ni 0.02 -1.88 -1.85; Ni 0.02 1.88 -1.85; Ni -1.85 -1.88 0.02; Ni -1.85 1.88 0.02; Ni 1.90 0.00 -1.85; Ni -1.85 0.00 1.90; Ni -0.20 -1.97 1.90; Ni -0.20 1.97 1.90; Ni 1.90 -1.97 -0.20; Ni 1.90 1.97 -0.20; Ni 1.84 -1.03 1.84; Ni 1.84 1.03 1.84"}, "other low forms": [{"static energy over that form, eV": {"RPBE": 0.06, "r²SCAN": -0.43, "PBEsol": -0.38}, "in RPBE": {"form": "The guest lies 1.54 Å from the nearest site, which is one of Ni.", "guest's nearest atoms' distances, Å": {"Ni": [2.06, 2.06, 2.06, 2.06]}, "guest's Bader charge, e": -0.2, "guest's Bader volume, Å³": 12.0, "guest's moment, μB": 0.06, "change in the cell's moment, μB": -1.0, "quanta of the guest's vibrations, meV": [41, 41, 41], "relaxation volume, Å³": 28.3, "strain energy of the fixed cell, eV": 0.36, "atoms around the guest (x y z from it, Å)": "Ni 1.19 1.19 1.19; Ni -1.19 -1.19 1.19; Ni 1.19 -1.19 -1.19; Ni -1.19 1.19 -1.19; Ni 0.90 0.90 -2.71; Ni -0.90 -0.90 -2.71; Ni 0.90 -0.90 2.71; Ni -0.90 0.90 2.71; Ni -2.71 0.90 0.90; Ni 2.71 -0.90 0.90; Ni 0.90 -2.71 0.90; Ni -0.90 2.71 0.90; Ni -2.71 -0.90 -0.90; Ni 2.71 0.90 -0.90; Ni 0.90 2.71 -0.90; Ni -0.90 -2.71 -0.90"}}]}, "at a vacancy": {"lone vacancy's formation energy, eV": {"RPBE": 1.36, "r²SCAN": 1.52, "PBEsol": 1.6}, "solution energy, with the making of the vacancy, eV": {"from Ar gas": {"static": {"RPBE": 7.23, "r²SCAN": 7.48, "PBEsol": 7.02}, "with zero-point energies": {"RPBE": 7.26, "r²SCAN": 7.51, "PBEsol": 7.04}}}, "binding energy, eV": {"static": {"RPBE": 5.05, "r²SCAN": 5.4, "PBEsol": 5.53}, "with zero-point energies": {"RPBE": 5.05, "r²SCAN": 5.43, "PBEsol": 5.56}}, "agreement": "RPBE, r²SCAN and PBEsol put the static binding energy from 5.05 to 5.53 eV, a spread of 10% of RPBE's value.", "log₁₀ of the vacancies per host atom that would trap half of the guests": {"100 °C": {"RPBE": -67.2, "r²SCAN": -73.8, "PBEsol": -75.5}, "400 °C": {"RPBE": -36.9, "r²SCAN": -41.2, "PBEsol": -42.1}, "800 °C": {"RPBE": -22.8, "r²SCAN": -26.0, "PBEsol": -26.5}}, "log₁₀ of the solubility in this form, with vacancies in equilibrium": {"under Ar": {"100 °C": {"RPBE": -104.2, "r²SCAN": -107.6, "PBEsol": -101.3}, "400 °C": {"RPBE": -60.5, "r²SCAN": -62.4, "PBEsol": -58.9}, "800 °C": {"RPBE": -40.3, "r²SCAN": -41.4, "PBEsol": -39.2}}}, "in RPBE": {"form": "The guest is on a site of Ni, 0.0 Å from its centre.", "guest's nearest atoms' distances, Å": {"Ni": [2.64, 2.64, 2.64, 2.64, 2.64, 2.64, 2.64, 2.64, 2.64, 2.64, 2.64, 2.64]}, "guest's Bader charge, e": -0.17, "guest's Bader volume, Å³": 13.9, "guest's moment, μB": 0.01, "change in the cell's moment, μB": -1.2, "quanta of the guest's vibrations, meV": [18, 18, 18], "relaxation volume, Å³": 12.0, "strain energy of the fixed cell, eV": 0.07, "atoms around the guest (x y z from it, Å)": "Ni -1.86 -1.86 0.00; Ni -1.86 1.86 0.00; Ni 1.86 -1.86 0.00; Ni 1.86 1.86 0.00; Ni 0.00 -1.86 -1.86; Ni 0.00 1.86 -1.86; Ni -1.86 0.00 -1.86; Ni 1.86 0.00 -1.86; Ni 0.00 -1.86 1.86; Ni 0.00 1.86 1.86; Ni -1.86 0.00 1.86; Ni 1.86 0.00 1.86"}}}, "notes_on_the_results": {"doubts": ["The fixed cell holds 0.51 eV of strain with the lowest interstitial, and in a larger one its energy would probably be lower by half of that or more."]}, "run_times": ["a perfect crystal, relaxed in r²SCAN in VASP, 2 runs (1 atoms): 64 to 125 s each on 32 vCPUs (AMD EPYC).", "a perfect crystal, relaxed in PBEsol in VASP, 2 runs (1 atoms): 43 to 77 s each on 32 vCPUs (AMD EPYC, Intel Xeon).", "a perfect crystal, relaxed in RPBE in VASP, 3 runs (1 atoms): 54 to 93 s each on 32 vCPUs (AMD EPYC).", "a reference gas, relaxed in r²SCAN in VASP, with its vibrations (1 atoms): 55 s on 16 vCPUs (AMD EPYC).", "a reference gas, relaxed in PBEsol in VASP, with its vibrations (1 atoms): 25 s on 16 vCPUs (Intel Xeon).", "a reference gas, relaxed in RPBE in VASP, with its vibrations (1 atoms): 31 s on 16 vCPUs (AMD EPYC).", "single points in RPBE in VASP, with Bader charges by critic2, and RPBE's levels on the fine mesh, 8 runs (107 to 109 atoms): 2,336 to 7,040 s each on 32 vCPUs (AMD EPYC, Intel Xeon).", "a r²SCAN single point in VASP, on the coarse mesh, 8 runs (107 to 109 atoms): 3,512 to 12,247 s each on 16 vCPUs (AMD EPYC, Intel Xeon).", "a PBEsol single point in VASP, on the coarse mesh, 8 runs (107 to 109 atoms): 1,786 to 4,461 s each on 16 vCPUs (AMD EPYC, Intel Xeon).", "a search for forms and paths with the learned potential PET-OMat-S 1.0, which only proposes structures (109 atoms): 601 s on 8 vCPUs (AMD EPYC).", "a search for forms and paths with the learned potential PET-MAD-S 1.6, which only proposes structures (109 atoms): 800 s on 8 vCPUs (AMD EPYC).", "the choice of the next runs, with any further paths from the learned potential PET-OMat-S 1.0, 11 runs: 2 to 42 s each on 4 vCPUs (AMD EPYC, Intel Xeon).", "a RPBE single point in VASP, to screen a proposed structure, 31 runs (109 atoms): 997 to 4,249 s each on 16 vCPUs (AMD EPYC, Intel Xeon).", "a RPBE relaxation in VASP, with the guest's force constants, 4 runs (108 to 109 atoms): 2,803 to 5,442 s each on 32 vCPUs (AMD EPYC, Intel Xeon).", "a RPBE search for a saddle in VASP, with the guest's force constants and a descent to its ends, 7 runs (109 atoms): 2,747 to 17,227 s each on 32 vCPUs (AMD EPYC, Intel Xeon).", "a RPBE search for a saddle in VASP, from an elastic band, with the guest's force constants and a descent to its ends, 2 runs (109 atoms): 7,649 to 14,462 s each on 32 vCPUs (AMD EPYC).", "a search for single sites' forms with the learned potential PET-MAD-S 1.6, which only proposes structures (107 atoms): 148 s on 4 vCPUs (AMD EPYC).", "a search for single sites' forms with the learned potential PET-OMat-S 1.0, which only proposes structures (107 atoms): 85 s on 4 vCPUs (AMD EPYC).", "a RPBE relaxation in VASP (107 atoms): 1,691 s on 32 vCPUs (AMD EPYC).", "a search for the guest's forms at a vacancy with the learned potential PET-OMat-S 1.0, which only proposes structures (108 atoms): 115 s on 8 vCPUs (Intel Xeon).", "a search for the guest's forms at a vacancy with the learned potential PET-MAD-S 1.6, which only proposes structures (108 atoms): 238 s on 8 vCPUs (AMD EPYC)."]}